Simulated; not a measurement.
{"material": "P4/nmm Ta₂Se(001) on Ia-3 Lu₂O₃(100)", "family": "metals on semiconductors and insulators", "design": {"substrate": "Lu2O3", "film": "Ta2Se", "fit": 1}, "method": "One abrupt interface between two stoichiometric slabs in vacuum, at 0 K, with the film strained to the substrate. Indices are on the axes of each space group's standard setting. Each crystal was relaxed beforehand in r²SCAN+rVV10 in VASP. The learned potential PET-MAD ranked its faces and endings, and with D3 chose the arrangement, and but for magnetic metals and some other magnets set the film's thinning and inner displacements and each slab's far face, which DFT holds as they are. r²SCAN+rVV10 in our DFT code (PAW, 480 eV, dipole correction) relaxed up to 6 Å on each side of the interface, and the same atoms of each slab alone, for up to three pairs of endings. The values are those of the pair with the highest work of separation less the cost of its two cuts, which is the potential's less what the bare slabs gain in DFT. Band edges are those of the unstrained bulk crystals in HSE06, plus any spin–orbit shift from r²SCAN in VASP, lined up by the atoms' potentials in each slab's middle, and followed to the interface along any field there.", "check_against_measurements": {"summary": "The barriers were compared with published measurements on 249 pairs, whatever face was measured and with a pair's two barriers related by its measured gap, and were 0.45 eV off for electrons and 0.53 for holes (root mean square), with the largest misses on wide gaps. Their differences between two substrates under one metal beat predicting none, though for electrons only narrowly without the gaps of over 5 eV, but those between two metals on one substrate didn't: they were 0.44 eV off against 0.38, though 70% of those measured at 0.2 eV or more had the right sign. The works were compared with those of 62 pairs, mostly from liquid drops on ceramics or glass and then raised by 28% (the median by which the solid metals' calculated surface energies exceed their liquids' measured surface tensions), and were 0.76 J/m² too high on average, most of all on nitrides, SiC and diamond, and their differences were worse than predicting none (1.04 against 0.54 J/m²). The dipole is unchecked. Where two metals' barriers were calculated to differ by 0.65 eV or more, the measured difference was typically a third of that, so a ranking of metals is the calculation's, and may not hold in real contacts. The 25 electron barriers that were calculated at 0.6 eV or less, with 1.5 eV or more for holes, were 0.5 eV too low on average. About a fifth of the library was added after this comparison: most of its magnets, ordered alloys and semimetals, every crystal of over 24 atoms, and those with Pr, Nd or a noble gas. Eleven electron barriers with those metals, seven of them Cr's, were then 0.77 eV off, or 0.43 without Cr on BN, which was 2.2 eV too low. Three more were stopped unfinished.", "properties": {"electron barrier": {"bar": "missed, with an error in a change of substrate of 0.63 eV, against a bar of 0.40 and 1.31 for predicting no change", "least_change_taken_as_resolved": "0.65 eV"}, "hole barrier": {"bar": "missed, with an error in a change of substrate of 0.80 eV, against a bar of 0.40 and 1.71 for predicting no change", "least_change_taken_as_resolved": "0.8 eV"}}, "failed": {"a barrier's change between two metals on one substrate": "an error of 0.44 eV, against a bar of 0.40 and 0.38 for predicting no change", "work of separation": "an error in a change of 1.04 J/m², against a bar of 0.45 and 0.54 for predicting no change"}}, "warnings": ["The 4f electrons of Lu are held in the core, as for a trivalent atom, by pslibrary's PAW files with an added f projector that was set by agreement with VASP.", "Only those faces of Lu₂O₃ that have small cells were tried, so it may have one of lower energy.", "Nothing tests how far the two crystals would react in time, or whether this interface could be grown. Other faces, endings or oxygen contents can give very different values."], "caution": "Some of these results are doubtful; see the notes after them.", "substrate": {"formula": "Lu2O3", "space_group": "Ia-3", "face": "(100)", "cells_in_the_ending": 1, "outer_planes_before_relaxing": "O, Lu₂ at 1.2 Å, Lu₂ at 1.6 Å, O₇ at 2.4 Å (the cut goes through a plane of O₈, and leaves it partly filled, with O)", "on_the_relaxed_bare_face": "each element's outermost atom lies at a depth of 0.0 Å for O and 1.2 Å for Lu", "hse06_gap_eV": 5.72, "r2scan_rvv10_gap_without_spin_orbit_coupling_eV": 4.64, "spin_orbit_coupling_included": true, "bare_ionisation_energy_eV": 5.89, "bare_electron_affinity_eV": 0.17}, "film": {"formula": "Ta2Se", "space_group": "P4/nmm", "face": "(001)", "cells_in_the_ending": 1, "outer_planes_before_relaxing": "Se, Ta at 1.2 Å, Ta at 2.8 Å", "on_the_relaxed_bare_face": "each element's outermost atom lies at a depth of 0.0 Å for Se and 1.2 Å for Ta", "note": "The lattice lengths are the unstrained crystal's, and the bare levels the strained film's.", "bare_work_function_eV": 3.8}, "fit": "9 cells of Ta₂Se(001) on 1 of Lu₂O₃(100), with [010] along [001], in 104.8 Å² and 268 atoms; the film is strained by +1.4% and +1.4% in the plane and −0.7% along its normal", "values": {"electron_barrier_eV": 3.37, "hole_barrier_eV": 2.35, "work_of_separation_J_per_m2": 0.84, "shortest_distance_across_A": 1.97, "interface_dipole_eV": 0.26}, "standard_errors": {"work_of_separation_J_per_m2": 0.08, "electron_barrier_eV": 0.86, "hole_barrier_eV": 0.86, "interface_dipole_eV": 0.1, "shortest_distance_across_A": 0.06}, "definitions": {"electron_barrier_eV": "The substrate's conduction edge less the Fermi level.", "hole_barrier_eV": "The Fermi level less the substrate's valence edge.", "work_of_separation_J_per_m2": "The energy to part the interface into two relaxed slabs, with the film still strained.", "shortest_distance_across_A": "The shortest distance between an atom of the substrate and one of the film.", "interface_dipole_eV": "How far joining raises the film's levels against the substrate's, from where a common vacuum level puts them.", "standard_errors": "Rough allowances for tied endings, a field in a slab, charge in r²SCAN's bands or a semimetal's gap on the k-mesh. They aren't statistical, and leave out the method's own error."}, "search": ["the learned potential PET-MAD, with D3's dispersion, relaxed 32 placings of 2 pairs of endings, and has a work of separation of 0.98 J/m² for this one", "Lu₂O₃ ends, before relaxing and in one cell of its face, in O, Lu₂ at 1.2 Å, Lu₂ at 1.6 Å, O₇ at 2.4 Å (the cut goes through a plane of O₈, and leaves it partly filled, with O)", "Ta₂Se ends, before relaxing and in one cell of its face, in Se, Ta at 1.2 Å, Ta at 2.8 Å"], "other_endings": ["in the same DFT with Lu₂O₃ ending in O₂, Lu₂ at 1.2 Å, Lu₂ at 1.6 Å, O₆ at 2.4 Å (the cut goes through a plane of O₈, and leaves it partly filled, with O₂), which ranks 0.09 J/m² behind: electron barrier 1.66 eV, hole barrier 4.06 eV, dipole +0.06 eV and work of separation 0.68 J/m², with a bare ionisation energy of 7.80 eV for Lu₂O₃ and Ta–O nearest across (its joined cell's furthest atom, of O, moved 0.89 Å; less sure, for states deep in a bare slab's gap)", "another pair of endings ties with the first, in this ranking or in the potential's alone, so its values could have come first"], "bonding": "shortest distance across 1.97 Å (Ta–O, the film's atom first); contacts within 1.17 times their covalent radii and 0.7 Å of both atoms' shortest: Ta–O 1.0 per nm² at 1.97 Å, Se–Lu 6.7 per nm² at 2.77–3.50 Å, Ta–Lu 1.0 per nm² at 3.54 Å", "structure": {"cell_A": [[10.239, 0.0, 0.0], [0.0, 10.239, 0.0], [0.0, 0.0, 53.76]], "symbols": "O Lu Lu Lu Lu O O O O O O O O O O O Lu Lu Lu Lu Lu Lu Lu Lu O O O O O O O O O O O O Lu Lu Lu Lu Lu Lu Lu Lu O O O O O O O O O O O O Lu Lu Lu Lu Lu Lu Lu Lu O O O O O O O O O O O O Lu Lu Lu Lu Lu Lu Lu Lu O O O O O O O O O O O O Lu Lu Lu Lu Lu Lu Lu Lu O O O O O O O O O O O O Lu Lu Lu Lu Lu Lu Lu Lu O O O O O O O O O O O O Lu Lu Lu Lu Lu Lu Lu Lu O O O O O O O O O O O Lu Lu Lu Lu O Se Ta Ta Ta Ta Se Se Ta Ta Ta Ta Se Se Ta Ta Ta Ta Se Se Ta Ta Ta Ta Se Se Ta Ta Ta Ta Se Se Ta Ta Ta Ta Se Se Ta Ta Ta Ta Se Se Ta Ta Ta Ta Se Se Ta Ta Ta Ta Se Se Ta Ta Ta Ta Se Se Ta Ta Ta Ta Se Se Ta Ta Ta Ta Se Se Ta Ta Ta Ta Se Se Ta Ta Ta Ta Se Se Ta Ta Ta Ta Se Se Ta Ta Ta Ta Se Se Ta Ta Ta Ta Se Se Ta Ta Ta Ta Se", "substrate_atoms": 160, "positions_from_the_learned_potential_A": [[8.64, 6.4, 6.53], [4.77, 7.44, 7.73], [9.75, 7.62, 7.73], [2.53, 0.13, 8.07], [7.92, 5.1, 7.98], [1.36, 8.55, 8.46], [9.25, 3.62, 8.74], [6.37, 6.76, 8.68], [3.85, 1.58, 8.7], [3.63, 6.19, 8.79], [8.79, 9.01, 8.82], [6.96, 0.85, 8.96], [6.46, 4.0, 9.17], [1.24, 1.13, 9.26], [9.1, 6.34, 9.3], [4.07, 9.03, 8.83], [7.63, 7.8, 10.17], [7.76, 2.46, 9.92], [2.67, 2.43, 10.23], [2.55, 7.62, 10.13], [5.29, 0.43, 9.96], [10.12, 4.73, 10.28], [10.18, 9.93, 10.14], [5.22, 5.33, 10.15], [9.19, 1.22, 11.22], [4.03, 3.87, 11.19], [6.14, 9.03, 11.18], [1.13, 6.34, 11.14], [3.58, 1.1, 11.52], [1.57, 9.1, 11.44], [6.69, 6.24, 11.5], [8.69, 4.01, 11.57], [3.88, 6.68, 11.61], [6.37, 1.62, 11.59], [8.98, 8.69, 11.66], [1.26, 3.55, 11.52], [2.58, 5.12, 12.4], [7.64, 0.05, 12.39], [9.9, 2.55, 12.75], [0.33, 7.69, 12.73], [5.44, 7.68, 12.73], [4.82, 2.54, 12.74], [7.67, 5.12, 13.08], [2.56, 10.23, 13.06], [6.35, 3.56, 13.87], [3.89, 8.68, 13.87], [1.23, 1.56, 13.87], [9.01, 6.68, 13.87], [6.68, 9.13, 13.99], [8.68, 1.11, 13.99], [3.56, 4.01, 13.99], [1.56, 6.23, 13.99], [1.11, 9.01, 14.32], [6.23, 6.35, 14.32], [4.01, 1.23, 14.32], [9.13, 3.89, 14.32], [2.56, 2.56, 15.32], [2.56, 7.68, 15.32], [7.68, 7.68, 15.32], [7.68, 2.56, 15.32], [0.0, 5.46, 15.32], [5.12, 9.9, 15.32], [5.12, 4.78, 15.32], [0.0, 0.34, 15.32], [4.01, 6.35, 16.32], [9.13, 9.01, 16.32], [1.11, 3.89, 16.32], [6.23, 1.23, 16.32], [8.68, 6.23, 16.65], [6.68, 4.01, 16.65], [1.56, 1.11, 16.65], [3.56, 9.13, 16.65], [9.01, 1.56, 16.77], [1.23, 6.68, 16.77], [3.89, 3.56, 16.77], [6.35, 8.68, 16.77], [7.68, 0.0, 17.54], [2.56, 5.12, 17.54], [4.78, 7.68, 17.88], [5.46, 2.56, 17.88], [0.34, 2.56, 17.88], [9.9, 7.68, 17.88], [2.56, 0.0, 18.22], [7.68, 5.12, 18.22], [1.23, 8.68, 18.99], [9.01, 3.56, 18.99], [6.35, 6.68, 18.99], [3.89, 1.56, 18.99], [1.56, 4.01, 19.11], [3.56, 6.23, 19.11], [8.68, 9.13, 19.11], [6.68, 1.11, 19.11], [6.23, 3.89, 19.44], [1.11, 1.23, 19.44], [9.13, 6.35, 19.44], [4.01, 9.01, 19.44], [7.68, 7.68, 20.44], [7.68, 2.56, 20.44], [2.56, 2.56, 20.44], [2.56, 7.68, 20.44], [5.12, 0.34, 20.44], [0.0, 4.78, 20.44], [0.0, 9.9, 20.44], [5.12, 5.46, 20.44], [9.13, 1.23, 21.44], [4.01, 3.89, 21.44], [6.23, 9.01, 21.44], [1.11, 6.35, 21.44], [3.56, 1.11, 21.77], [1.56, 9.13, 21.77], [6.68, 6.23, 21.77], [8.68, 4.01, 21.77], [3.89, 6.68, 21.89], [6.35, 1.56, 21.89], [9.01, 8.68, 21.89], [1.23, 3.56, 21.89], [2.57, 5.12, 22.69], [7.67, 0.01, 22.68], [9.91, 2.55, 23.03], [0.34, 7.69, 23.03], [5.41, 7.71, 23.04], [4.79, 2.56, 23.02], [7.68, 5.15, 23.37], [2.59, 10.19, 23.38], [6.36, 3.58, 24.1], [3.87, 8.63, 24.19], [1.27, 1.55, 24.1], [9.0, 6.71, 24.28], [6.66, 9.16, 24.25], [8.67, 1.12, 24.27], [3.55, 3.99, 24.25], [1.54, 6.22, 24.22], [1.05, 9.01, 24.55], [6.22, 6.38, 24.57], [4.1, 1.21, 24.57], [9.14, 3.9, 24.63], [2.64, 2.44, 25.59], [2.49, 7.81, 25.86], [7.56, 7.84, 25.56], [7.66, 2.59, 25.58], [0.11, 5.52, 25.52], [4.96, 9.84, 25.83], [5.07, 4.88, 25.58], [10.24, 0.29, 25.61], [3.8, 6.23, 26.55], [9.0, 9.09, 26.57], [1.18, 3.92, 26.5], [6.2, 1.24, 26.89], [6.68, 4.09, 26.88], [1.42, 1.22, 26.9], [3.32, 9.37, 26.88], [8.9, 1.65, 27.14], [1.08, 6.59, 27.08], [3.91, 3.49, 27.08], [6.37, 8.71, 27.05], [7.68, 10.13, 27.79], [2.47, 5.14, 27.73], [5.58, 2.85, 28.05], [0.39, 2.58, 27.9], [1.85, 3.48, 29.24], [8.74, 3.33, 47.23], [7.03, 1.62, 46.05], [8.74, 3.33, 44.46], [7.03, 1.62, 42.96], [8.74, 3.33, 41.35], [7.04, 1.62, 40.15], [8.74, 3.33, 37.36], [7.03, 1.62, 36.17], [8.74, 3.33, 34.55], [7.04, 1.62, 33.07], [8.74, 3.37, 31.5], [7.07, 1.63, 30.29], [1.91, 3.33, 47.23], [0.21, 1.62, 46.05], [1.92, 3.33, 44.46], [0.21, 1.62, 42.96], [1.92, 3.33, 41.35], [0.21, 1.62, 40.15], [1.91, 3.33, 37.36], [0.21, 1.62, 36.17], [1.92, 3.33, 34.55], [0.23, 1.64, 33.08], [1.93, 3.35, 31.22], [0.1, 1.48, 30.41], [5.33, 3.33, 47.23], [3.62, 1.62, 46.05], [5.33, 3.33, 44.46], [3.62, 1.62, 42.96], [5.33, 3.33, 41.35], [3.62, 1.62, 40.15], [5.33, 3.33, 37.36], [3.62, 1.62, 36.17], [5.33, 3.33, 34.55], [3.6, 1.63, 33.03], [5.31, 3.31, 31.49], [3.71, 1.54, 30.21], [8.74, 10.16, 47.23], [7.03, 8.45, 46.05], [8.74, 10.16, 44.46], [7.03, 8.45, 42.96], [8.74, 10.16, 41.35], [7.04, 8.45, 40.15], [8.74, 10.16, 37.36], [7.03, 8.45, 36.17], [8.74, 10.16, 34.55], [7.03, 8.45, 33.08], [8.72, 10.08, 31.53], [7.03, 8.45, 30.23], [1.91, 10.16, 47.23], [0.21, 8.45, 46.05], [1.92, 10.16, 44.46], [0.21, 8.45, 42.96], [1.92, 10.16, 41.35], [0.21, 8.45, 40.15], [1.91, 10.16, 37.36], [0.21, 8.45, 36.17], [1.92, 10.16, 34.55], [0.22, 8.44, 33.04], [1.95, 10.1, 31.44], [0.2, 8.45, 30.22], [5.33, 10.16, 47.23], [3.62, 8.45, 46.05], [5.33, 10.16, 44.46], [3.62, 8.45, 42.96], [5.33, 10.16, 41.35], [3.62, 8.45, 40.15], [5.33, 10.16, 37.36], [3.62, 8.45, 36.17], [5.33, 10.16, 34.55], [3.62, 8.45, 33.03], [5.31, 10.12, 31.46], [3.62, 8.45, 30.18], [8.74, 6.75, 47.23], [7.03, 5.03, 46.05], [8.74, 6.74, 44.46], [7.03, 5.04, 42.96], [8.74, 6.74, 41.35], [7.04, 5.04, 40.15], [8.74, 6.74, 37.36], [7.03, 5.04, 36.17], [8.74, 6.74, 34.55], [7.03, 5.04, 33.06], [8.7, 6.79, 31.48], [7.01, 5.01, 30.27], [1.91, 6.75, 47.23], [0.21, 5.03, 46.05], [1.92, 6.74, 44.46], [0.21, 5.04, 42.96], [1.92, 6.74, 41.35], [0.21, 5.04, 40.15], [1.91, 6.74, 37.36], [0.21, 5.04, 36.17], [1.92, 6.74, 34.55], [0.23, 5.02, 33.03], [1.91, 6.77, 31.42], [0.05, 5.19, 30.25], [5.33, 6.75, 47.23], [3.62, 5.03, 46.05], [5.33, 6.74, 44.46], [3.62, 5.04, 42.96], [5.33, 6.74, 41.35], [3.62, 5.04, 40.15], [5.33, 6.74, 37.36], [3.62, 5.04, 36.17], [5.33, 6.74, 34.55], [3.6, 5.03, 33.04], [5.36, 6.8, 31.48], [3.79, 5.15, 30.29]], "relaxed_positions_A": [[8.64, 6.4, 6.53], [4.77, 7.44, 7.73], [9.75, 7.62, 7.73], [2.53, 0.13, 8.07], [7.92, 5.1, 7.98], [1.36, 8.55, 8.46], [9.25, 3.62, 8.74], [6.37, 6.76, 8.68], [3.85, 1.58, 8.7], [3.63, 6.19, 8.79], [8.79, 9.01, 8.82], [6.96, 0.85, 8.96], [6.46, 4.0, 9.17], [1.24, 1.13, 9.26], [9.1, 6.34, 9.3], [4.07, 9.03, 8.83], [7.63, 7.8, 10.17], [7.76, 2.46, 9.92], [2.67, 2.43, 10.23], [2.55, 7.62, 10.13], [5.29, 0.43, 9.96], [10.12, 4.73, 10.28], [10.18, 9.93, 10.14], [5.22, 5.33, 10.15], [9.19, 1.22, 11.22], [4.03, 3.87, 11.19], [6.14, 9.03, 11.18], [1.13, 6.34, 11.14], [3.58, 1.1, 11.52], [1.57, 9.1, 11.44], [6.69, 6.24, 11.5], [8.69, 4.01, 11.57], [3.88, 6.68, 11.61], [6.37, 1.62, 11.59], [8.98, 8.69, 11.66], [1.26, 3.55, 11.52], [2.58, 5.12, 12.4], [7.64, 0.05, 12.39], [9.9, 2.55, 12.75], [0.33, 7.69, 12.73], [5.44, 7.68, 12.73], [4.82, 2.54, 12.74], [7.67, 5.12, 13.08], [2.56, 10.23, 13.06], [6.35, 3.56, 13.87], [3.89, 8.68, 13.87], [1.23, 1.56, 13.87], [9.01, 6.68, 13.87], [6.68, 9.13, 13.99], [8.68, 1.11, 13.99], [3.56, 4.01, 13.99], [1.56, 6.23, 13.99], [1.11, 9.01, 14.32], [6.23, 6.35, 14.32], [4.01, 1.23, 14.32], [9.13, 3.89, 14.32], [2.56, 2.56, 15.32], [2.56, 7.68, 15.32], [7.68, 7.68, 15.32], [7.68, 2.56, 15.32], [0.0, 5.46, 15.32], [5.12, 9.9, 15.32], [5.12, 4.78, 15.32], [0.0, 0.34, 15.32], [4.01, 6.35, 16.32], [9.13, 9.01, 16.32], [1.11, 3.89, 16.32], [6.23, 1.23, 16.32], [8.68, 6.23, 16.65], [6.68, 4.01, 16.65], [1.56, 1.11, 16.65], [3.56, 9.13, 16.65], [9.01, 1.56, 16.77], [1.23, 6.68, 16.77], [3.89, 3.56, 16.77], [6.35, 8.68, 16.77], [7.68, 0.0, 17.54], [2.56, 5.12, 17.54], [4.78, 7.68, 17.88], [5.46, 2.56, 17.88], [0.34, 2.56, 17.88], [9.9, 7.68, 17.88], [2.56, 0.0, 18.22], [7.68, 5.12, 18.22], [1.23, 8.68, 18.99], [9.01, 3.56, 18.99], [6.35, 6.68, 18.99], [3.89, 1.56, 18.99], [1.56, 4.01, 19.11], [3.56, 6.23, 19.11], [8.68, 9.13, 19.11], [6.68, 1.11, 19.11], [6.23, 3.89, 19.44], [1.11, 1.23, 19.44], [9.13, 6.35, 19.44], [4.01, 9.01, 19.44], [7.68, 7.68, 20.44], [7.68, 2.56, 20.44], [2.56, 2.56, 20.44], [2.56, 7.68, 20.44], [5.12, 0.34, 20.44], [0.0, 4.78, 20.44], [0.0, 9.9, 20.44], [5.12, 5.46, 20.44], [9.13, 1.23, 21.44], [4.01, 3.89, 21.44], [6.23, 9.01, 21.44], [1.11, 6.35, 21.44], [3.56, 1.11, 21.77], [1.56, 9.13, 21.77], [6.68, 6.23, 21.77], [8.68, 4.01, 21.77], [3.89, 6.68, 21.89], [6.35, 1.56, 21.89], [9.01, 8.68, 21.89], [1.23, 3.56, 21.89], [2.57, 5.12, 22.65], [7.67, 0.01, 22.65], [9.91, 2.56, 23.0], [0.35, 7.7, 23.0], [5.42, 7.7, 23.01], [4.78, 2.55, 22.99], [7.68, 5.14, 23.35], [2.59, 10.19, 23.35], [6.35, 3.59, 24.08], [3.88, 8.63, 24.17], [1.25, 1.53, 24.06], [9.0, 6.7, 24.25], [6.66, 9.15, 24.21], [8.66, 1.14, 24.23], [3.55, 3.98, 24.21], [1.56, 6.24, 24.18], [1.08, 9.01, 24.53], [6.23, 6.38, 24.55], [4.08, 1.21, 24.54], [9.13, 3.9, 24.59], [2.62, 2.45, 25.5], [2.51, 7.79, 25.79], [7.57, 7.84, 25.5], [7.66, 2.6, 25.52], [0.14, 5.51, 25.45], [4.98, 9.83, 25.75], [5.07, 4.86, 25.52], [10.25, 0.3, 25.53], [3.79, 6.19, 26.49], [8.99, 9.13, 26.47], [1.18, 3.91, 26.43], [6.22, 1.24, 26.76], [6.64, 4.04, 26.84], [1.43, 1.22, 26.82], [3.37, 9.31, 26.83], [8.92, 1.67, 27.07], [1.09, 6.56, 27.01], [3.89, 3.47, 27.0], [6.4, 8.72, 26.99], [7.7, 10.15, 27.67], [2.47, 5.12, 27.64], [5.53, 2.78, 27.94], [0.41, 2.57, 27.81], [1.83, 3.48, 29.21], [8.72, 3.34, 47.17], [7.01, 1.63, 45.99], [8.73, 3.34, 44.4], [7.02, 1.64, 42.9], [8.72, 3.34, 41.29], [7.02, 1.64, 40.09], [8.72, 3.34, 37.3], [7.02, 1.64, 36.11], [8.72, 3.34, 34.5], [7.02, 1.63, 33.01], [8.71, 3.38, 31.42], [7.04, 1.62, 30.22], [1.9, 3.34, 47.17], [0.19, 1.63, 45.99], [1.9, 3.34, 44.4], [0.19, 1.64, 42.9], [1.9, 3.34, 41.29], [0.19, 1.64, 40.09], [1.9, 3.34, 37.3], [0.19, 1.64, 36.11], [1.9, 3.34, 34.5], [0.21, 1.65, 33.02], [1.9, 3.35, 31.17], [0.08, 1.47, 30.34], [5.31, 3.34, 47.17], [3.6, 1.63, 45.99], [5.31, 3.34, 44.4], [3.61, 1.64, 42.9], [5.31, 3.34, 41.29], [3.61, 1.64, 40.09], [5.31, 3.34, 37.3], [3.61, 1.64, 36.11], [5.31, 3.34, 34.5], [3.59, 1.64, 32.98], [5.31, 3.36, 31.42], [3.71, 1.52, 30.18], [8.72, 10.17, 47.17], [7.01, 8.46, 45.99], [8.73, 10.17, 44.4], [7.02, 8.46, 42.9], [8.72, 10.17, 41.29], [7.02, 8.46, 40.09], [8.72, 10.17, 37.3], [7.02, 8.46, 36.11], [8.72, 10.17, 34.5], [7.01, 8.46, 33.01], [8.69, 10.06, 31.42], [7.01, 8.46, 30.11], [1.9, 10.17, 47.17], [0.19, 8.46, 45.99], [1.9, 10.17, 44.4], [0.19, 8.46, 42.9], [1.9, 10.17, 41.29], [0.19, 8.46, 40.09], [1.9, 10.17, 37.3], [0.19, 8.46, 36.11], [1.9, 10.17, 34.5], [0.21, 8.46, 32.99], [1.93, 10.1, 31.37], [0.19, 8.46, 30.12], [5.31, 10.17, 47.17], [3.6, 8.46, 45.99], [5.31, 10.17, 44.4], [3.61, 8.46, 42.9], [5.31, 10.17, 41.29], [3.61, 8.46, 40.09], [5.31, 10.17, 37.3], [3.61, 8.46, 36.11], [5.31, 10.17, 34.5], [3.6, 8.46, 32.98], [5.33, 10.1, 31.38], [3.61, 8.46, 30.09], [8.72, 6.76, 47.17], [7.01, 5.05, 45.99], [8.73, 6.76, 44.4], [7.02, 5.05, 42.9], [8.72, 6.76, 41.29], [7.02, 5.05, 40.09], [8.72, 6.76, 37.3], [7.02, 5.05, 36.11], [8.72, 6.76, 34.5], [7.02, 5.06, 33.0], [8.67, 6.84, 31.39], [7.0, 5.05, 30.16], [1.9, 6.76, 47.17], [0.19, 5.05, 45.99], [1.9, 6.76, 44.4], [0.19, 5.05, 42.9], [1.9, 6.76, 41.29], [0.19, 5.05, 40.09], [1.9, 6.76, 37.3], [0.19, 5.05, 36.11], [1.9, 6.76, 34.5], [0.21, 5.05, 32.98], [1.9, 6.8, 31.36], [0.03, 5.23, 30.21], [5.31, 6.76, 47.17], [3.6, 5.05, 45.99], [5.31, 6.76, 44.4], [3.61, 5.05, 42.9], [5.31, 6.76, 41.29], [3.61, 5.05, 40.09], [5.31, 6.76, 37.3], [3.61, 5.05, 36.11], [5.31, 6.76, 34.5], [3.59, 5.05, 32.99], [5.36, 6.83, 31.38], [3.77, 5.19, 30.24]], "largest_force_eV_per_A": 0.012}, "notes_on_the_results": {"known_limit": "Against measurements of liquid metals on crystals with a gap, this method's works of separation did worse than predicting no change. They are those of ideal, clean faces, and can be many times the measured ones, above all on diamond, SiC and nitrides. Where our DFT code holds a lanthanide's 4f shell in the core, it uses pslibrary's PAW files with an added f projector. That projector was set by agreement with VASP, so a repeat in VASP isn't wholly independent. ", "warnings": ["Alone, the slab of Lu₂O₃ has states deep in its gap, as a face that isn't fully reconstructed does. Its bare levels, the dipole and the work may therefore be far from a real surface's, and so may the line-up where the crystals hardly bond."]}, "run_times": ["structure search with the learned potential PET-MAD and D3 (268 atoms): 488 s on 16 vCPUs (AMD EPYC).", "r²SCAN+rVV10 potentials and edges of a bulk crystal in our DFT code (40 atoms): 13 s on 16 vCPUs (AMD EPYC).", "HSE06 band edges of a bulk crystal in our DFT code (40 atoms): 102 s on 60 vCPUs (AMD EPYC).", "r²SCAN+rVV10 relaxation of a slab in our DFT code, 6 runs (160 to 268 atoms): 1,217 to 28,495 s each on 16 vCPUs (Intel Xeon).", "r²SCAN+rVV10 single point of a slab in our DFT code, 2 runs (268 atoms): 5,289 to 7,773 s each on 60 vCPUs (AMD EPYC, Intel Xeon).", "r²SCAN+rVV10 single point of a slab in our DFT code, 2 runs (160 atoms): 1,503 to 2,490 s each on 16 vCPUs (AMD EPYC, Intel Xeon).", "r²SCAN+rVV10 relaxation of a slab in our DFT code (108 atoms): 291 s on 16 vCPUs (Intel Xeon).", "r²SCAN+rVV10 single point of a slab in our DFT code (108 atoms): 260 s on 16 vCPUs (Intel Xeon)."]}